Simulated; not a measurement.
{"formula": "Sr9Ge3N2", "space_group": "P-3m1", "property": "magnetic ground state among collinear orders", "method": {"name": "r²SCAN", "program": "dft", "known_error": "On metals with no moment on V to Ni or in an f shell in our tests, it told rightly whether a magnet has a net moment or is an antiferromagnet in 4 of 7, gave moments to 7 of 18 that have no magnetic order, and made weak magnets' moments several times too large. Its competing phases and elements may have used any of our builds. Put on one zero, their energies agreed within 0.13 meV per atom in nine of ten, but about one magnetic run in fifty ended in another state."}, "notes": ["The polarisation is averaged over about 0.1 eV.", "r²SCAN can give a metal moments that are too large, or that the real one lacks, and can choose the wrong order."], "caution": "Some of these results are doubtful; see the notes after them.", "values": {"magnetic_order": "ferromagnetic", "kind_of_order_is_decided_in_this_method": true, "net_moment_μB_per_formula_unit": 0.89, "magnetisation_T": 0.025, "spin_polarisation_at_fermi_level_percent": 16, "list_of_orders": [{"order": "parallel spins", "energy_meV_per_magnetic_atom": 0}, {"order": "no moments", "energy_meV_per_magnetic_atom": 28}]}, "structure": {"cell": {"a": 7.279, "c": 8.94}, "sites": [["Sr", "3e", 0.5, 0, 0], ["Sr", "6i", 0.1729, 0.8271, 0.3246], ["Ge", "1a", 0, 0, 0], ["Ge", "2d", "1/3", "2/3", 0.6616], ["N", "2d", "1/3", "2/3", 0.1719]], "relaxed_in": "r²SCAN", "starting_structure": "a guess, made by putting other elements into a known structure and scaling its cell"}, "ground_state": {"method": "r²SCAN", "program": "dft", "energy_above_hull_meV_per_atom": 33}, "notes_on_the_results": {"notes": ["By their coarse meshes of k-points, the list's energies can be several meV off.", "The moment lies between the atoms.", "This is the lowest state found from seven collinear starts. The list's distances and energies, per magnetic atom, are from rougher runs with fewer k-points, on the structure relaxed from parallel spins. With the two compared states relaxed and with the full k-points, the best other state lies 26 meV per magnetic atom higher. Most of the moment lies outside the spheres of the atoms that count as magnetic, so these energies aren't couplings between those atoms' spins. The atoms that count as magnetic here are 2/3 of the Sr and all of the N."]}}